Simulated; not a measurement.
{"series": "Pairs of N on a site of As with a defect on a site of As in zinc-blende GaAs, at the charge -1", "what_changes": "the partner", "about": "These values are gathered from the members' own records, and the series may have further members that aren't given here. A pair of members is compared in the methods that have both. The methods disagree on it if two put it in opposite orders, each by more than any stated margin, and it's otherwise too close to tell if one is within that margin. Signs are counted likewise. A percentage is null where the mean size is within the margin. Agreement between methods doesn't show that they're right.", "quantities": [{"quantity": "the relaxation volume with the Fermi level tied to the valence band's edge, in Å³", "methods_and_checks": ["Plane-wave PAW DFT, from supercells' stresses, with each method on its own lattice. Against measurements, and as a share of their mean size, HSE06 missed the volumes of 12 dopants in Si, Ge, GaAs and diamond by 20% on average, the pressure shifts of 16 levels in Si, Ge, GaAs and InP by 19%, and the traceless dipoles of 6 defects in Si and diamond by 26%, with every clear sign right. Most of those levels' shifts are largely the band's own. No other host was checked, and so no oxide or nitride."], "members": [{"member": "Ga on a site of As", "HSE06": -25.3, "DD-r²SCAN": -25.2, "r²SCAN": -25.4}, {"member": "a vacancy of As", "HSE06": -53.1, "DD-r²SCAN": -51.8, "r²SCAN": -51.9}], "agreement": {"margin": 0.7, "all methods": {"on_each_member's_sign": {"agree": 2, "disagree": 0}, "on_each_pair's_order": {"agree": 1, "disagree": 0}}, "DD-r²SCAN against HSE06": {"on_each_member's_sign": {"agree": 2, "disagree": 0}, "on_each_pair's_order": {"agree": 1, "disagree": 0}, "mean_difference": 0.7, "mean_absolute_difference_as_percent_of_the_mean_size": 1.8, "mean_absolute_difference_in_changes_between_members_as_percent_of_their_mean_size": 4.3}, "r²SCAN against HSE06": {"on_each_member's_sign": {"agree": 2, "disagree": 0}, "on_each_pair's_order": {"agree": 1, "disagree": 0}, "mean_difference": 0.55, "mean_absolute_difference_as_percent_of_the_mean_size": 1.7, "mean_absolute_difference_in_changes_between_members_as_percent_of_their_mean_size": 4.7}}}]}